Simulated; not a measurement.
{"material": "amorphous Si₃₇Al₂₉Sr₂₇Ti₇ oxynitride with 34% N", "family": "silicate, aluminate and oxynitride glasses", "design": {"Al": 29, "Mg": 0, "Sr": 27, "La": 0, "Y": 0, "Sc": 0, "Ta": 0, "Ti": 7, "nitrogen": 34}, "nominal_atomic_percent": {"Si": 15.71, "Al": 12.32, "Sr": 11.47, "Ti": 2.97, "O": 37.97, "N": 19.56}, "method": "One small cell of this glass, which a learned potential quenched from the melt. r²SCAN in the DFT code relaxed the atoms without spin, in a cell whose volume the potential had set, and HSE06 was run on the result. A gap lies between a cell's highest filled and lowest empty levels at Γ, so tail and defect states count. The formation energy is from the elements' crystals and O₂ and N₂ molecules, with no correction. The quench is many orders of magnitude faster than any real melt's, and the glass has no hydrogen or pores, so a deposited film may be denser or lighter. This composition may crystallise, unmix or lose nitrogen when it is really melted.", "check_against_measurements": "None of these values has been checked against measurements.", "atoms_in_the_cell": {"Al": 10, "N": 16, "O": 30, "Si": 13, "Sr": 9, "Ti": 2}, "shows_crystalline_order": false, "formation_energy_ev_per_atom": -2.425, "r2scan_gap_ev": 2.668, "hse06_gap_ev": 3.682, "relaxation": {"converged": true, "steps": 9, "energy_change_ev": -0.186, "largest_force_left_ev_per_angstrom": 0.039}, "structure_from_the_learned_potential": {"cubic_cell_side_angstrom": 10.327, "positions_angstrom": {"Al": [[8.004, 6.159, 0.309], [3.433, 10.214, 0.662], [9.486, 4.688, 4.867], [1.498, 8.799, 6.28], [1.51, 6.385, 4.146], [6.761, 6.088, 4.98], [6.58, 9.068, 5.338], [0.374, 1.094, 7.709], [4.081, 7.836, 4.539], [3.213, 7.248, 1.53]], "N": [[0.886, 4.661, 4.394], [5.7, 5.949, 9.072], [6.904, 4.833, 1.031], [1.6, 6.648, 2.28], [0.562, 7.743, 5.021], [5.543, 0.233, 4.7], [5.821, 7.546, 4.846], [3.179, 8.423, 0.052], [9.357, 8.062, 2.589], [2.968, 2.786, 4.865], [8.956, 0.082, 0.997], [6.44, 2.095, 2.683], [1.732, 0.581, 1.17], [4.611, 0.723, 9.8], [3.259, 9.132, 5.715], [4.005, 1.28, 7.021]], "O": [[0.486, 7.902, 0.079], [0.58, 1.807, 4.063], [8.349, 8.959, 5.067], [6.924, 9.698, 2.515], [5.802, 9.455, 6.971], [6.608, 5.415, 6.587], [9.34, 2.134, 8.212], [0.088, 2.333, 0.567], [0.347, 0.161, 9.203], [0.358, 10.124, 6.566], [8.573, 6.312, 4.683], [3.692, 3.693, 7.427], [4.338, 0.344, 2.177], [9.612, 5.831, 0.924], [2.461, 2.844, 10.059], [4.297, 5.829, 1.114], [9.288, 4.245, 6.575], [7.299, 3.656, 8.242], [3.151, 6.341, 4.862], [2.126, 6.084, 9.278], [3.762, 8.187, 2.876], [7.8, 2.057, 6.089], [8.614, 3.692, 3.696], [1.543, 8.135, 7.954], [6.098, 4.732, 4.027], [7.662, 7.963, 0.481], [5.038, 3.496, 10.055], [8.32, 6.03, 8.817], [1.476, 2.377, 7.303], [2.05, 3.132, 2.389]], "Si": [[8.443, 3.003, 7.192], [1.912, 7.672, 9.504], [9.336, 7.832, 4.346], [8.223, 9.047, 1.647], [0.111, 0.593, 0.433], [5.399, 5.046, 0.158], [1.69, 2.293, 1.044], [4.519, 10.232, 6.175], [1.49, 3.121, 4.054], [6.968, 5.315, 8.159], [5.739, 0.53, 2.992], [0.158, 7.074, 1.544], [2.911, 2.515, 6.534]], "Sr": [[3.821, 4.645, 3.17], [3.683, 6.034, 7.333], [9.435, 8.503, 8.392], [8.71, 1.102, 4.041], [7.079, 1.972, 0.019], [2.368, 0.133, 3.651], [0.499, 4.288, 9.097], [5.565, 8.634, 9.325], [5.647, 2.853, 5.65]], "Ti": [[4.0, 2.242, 9.058], [7.089, 3.826, 2.724]]}}, "structure_relaxed_by_dft": {"cubic_cell_side_angstrom": 10.327, "positions_angstrom": {"Al": [[8.002, 6.134, 0.339], [3.4, 10.209, 0.675], [9.493, 4.699, 4.869], [1.458, 8.808, 6.289], [1.515, 6.383, 4.14], [6.761, 6.088, 4.983], [6.561, 9.046, 5.34], [0.425, 1.134, 7.675], [4.07, 7.833, 4.516], [3.23, 7.282, 1.55]], "N": [[0.887, 4.668, 4.398], [5.712, 5.951, 9.072], [6.906, 4.794, 1.038], [1.618, 6.679, 2.283], [0.555, 7.745, 5.009], [5.536, 0.199, 4.701], [5.792, 7.523, 4.88], [3.186, 8.414, 0.037], [9.358, 8.103, 2.581], [2.968, 2.755, 4.832], [8.925, 10.267, 0.716], [6.459, 2.093, 2.741], [1.695, 0.551, 1.213], [4.564, 0.735, 9.793], [3.248, 9.097, 5.735], [4.01, 1.279, 7.035]], "O": [[0.506, 7.884, 0.072], [0.552, 1.811, 4.085], [8.321, 8.955, 5.051], [6.943, 9.733, 2.459], [5.798, 9.429, 6.993], [6.662, 5.429, 6.602], [9.374, 2.136, 8.22], [0.026, 2.283, 0.619], [0.505, 0.227, 9.171], [0.346, 10.169, 6.531], [8.567, 6.31, 4.646], [3.741, 3.721, 7.359], [4.362, 0.392, 2.145], [9.6, 5.85, 0.984], [2.403, 2.8, 10.079], [4.319, 5.852, 1.126], [9.28, 4.215, 6.559], [7.32, 3.652, 8.273], [3.164, 6.321, 4.803], [2.168, 6.088, 9.208], [3.767, 8.264, 2.869], [7.78, 2.02, 6.148], [8.621, 3.668, 3.727], [1.483, 8.182, 7.973], [6.096, 4.727, 4.028], [7.588, 7.912, 0.503], [5.003, 3.505, 10.055], [8.342, 6.04, 8.843], [1.513, 2.43, 7.293], [2.01, 3.142, 2.386]], "Si": [[8.448, 2.988, 7.211], [1.919, 7.662, 9.473], [9.327, 7.845, 4.343], [8.205, 9.025, 1.604], [0.113, 0.569, 0.383], [5.396, 5.053, 0.16], [1.632, 2.27, 1.083], [4.493, 10.2, 6.215], [1.472, 3.12, 4.06], [7.001, 5.313, 8.175], [5.74, 0.512, 2.998], [0.179, 7.087, 1.547], [2.947, 2.54, 6.511]], "Sr": [[3.826, 4.608, 3.135], [3.783, 6.044, 7.268], [9.402, 8.652, 8.541], [8.713, 1.098, 4.138], [7.054, 2.041, 0.049], [2.385, 0.161, 3.693], [0.548, 4.309, 9.065], [5.541, 8.602, 9.355], [5.654, 2.781, 5.597]], "Ti": [[3.949, 2.239, 9.077], [7.117, 3.827, 2.765]]}}, "run_times": ["a learned potential's quench at 7 K/ps in LAMMPS, 4 melts to a run, 4 runs (400 to 403 atoms): 4,272 to 4,483 s each on 4 vCPUs (AMD EPYC).", "a learned potential's quench of 6 small cells in LAMMPS (80 atoms): 186 s on 4 vCPUs (Intel Xeon).", "r²SCAN relaxation, 6 runs (78 to 83 atoms): 29 to 74 s each on 16 vCPUs (AMD EPYC, Intel Xeon).", "r²SCAN single point, 6 runs (78 to 83 atoms): 7 to 9 s each on 16 vCPUs (AMD EPYC, Intel Xeon).", "HSE06 single point, 6 runs (78 to 83 atoms): 12 to 31 s each on 16 vCPUs (AMD EPYC, Intel Xeon)."]}